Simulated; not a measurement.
{"series": "Paramagnetic pairs with Cl on a site of O in monoclinic ZrO₂, at the charge +1", "what_changes": "its partner (a small v is a vacancy)", "about": "These values are gathered from the members' own records, and the series may have further members that aren't given here. A pair of members is compared in the methods that have both. The methods disagree on it if two put it in opposite orders, each by more than any stated margin, and it's otherwise too close to tell if one is within that margin. Signs are counted likewise. A percentage is null where the mean size is within the margin. Agreement between methods doesn't show that they're right.", "quantities": [{"quantity": "the principal hyperfine coupling of ¹⁷O, for the shell and along the axis where it's largest in HSE06, in MHz", "methods_and_checks": ["These are calculated by DFT in VASP, in HSE06, a dielectric-dependent PBE0, r²SCAN and PBEsol, all at HSE06's static structure, with no spin–orbit coupling. Even in the hybrids, a small isotropic part can be off by tens of per cent or more for that reason, as each record's tests on radicals show. Each cell has one k-point. For the same spin density a coupling goes as 1/S. Against measured couplings, HSE06's median error in size was 7% for nuclei other than transition-metal guests' own, which passed our check, and 39% for those, which missed it: d³ and d⁵ ions were too small, and the d⁷ and d⁸ ions of Co, Ni and Cu too large."], "members": [{"member": "Al_Zr, S = 1/2", "note": "on site 2 of O's 2 kinds (3 Zr at a mean 2.09 Å in the crystal); a small coupling of Zr is rough; never the lowest charge", "HSE06": -294.0, "DD-PBE0": -282.0, "r²SCAN": -307.0, "PBEsol": -189.0}, {"member": "F_O, S = 1/2", "note": "on site 2 of O's 2 kinds (3 Zr at a mean 2.09 Å in the crystal) and site 2 of O's 2 kinds (3 Zr at a mean 2.09 Å in the crystal); a small coupling of Zr is rough; the PAW file's error in its metal's a is large", "HSE06": -14.3, "DD-PBE0": -14.1, "r²SCAN": -17.9, "PBEsol": -11.3}, {"member": "F_i, S = 1/2", "note": "on site 2 of O's 2 kinds (3 Zr at a mean 2.09 Å in the crystal); a small coupling of Zr is rough; never the lowest charge", "HSE06": -268.0, "DD-PBE0": -259.0, "r²SCAN": -291.0, "PBEsol": -202.0}, {"member": "Ga_Zr, S = 1/2", "note": "on site 2 of O's 2 kinds (3 Zr at a mean 2.09 Å in the crystal); a small coupling of Zr is rough; never the lowest charge", "HSE06": -254.0, "DD-PBE0": -244.0, "r²SCAN": -271.0, "PBEsol": -188.0}, {"member": "H_i, S = 1/2", "note": "on site 2 of O's 2 kinds (3 Zr at a mean 2.09 Å in the crystal); a small coupling of Zr is rough; the PAW file's error in its metal's a is large; never the lowest charge", "HSE06": -14.3, "DD-PBE0": -14.2, "r²SCAN": -18.1, "PBEsol": -11.5}, {"member": "La_Zr, S = 1/2", "note": "on site 2 of O's 2 kinds (3 Zr at a mean 2.09 Å in the crystal); a small coupling of Zr is rough; never the lowest charge", "HSE06": -287.0, "DD-PBE0": -277.0, "r²SCAN": -310.0, "PBEsol": -200.0}, {"member": "N_O, S = 1/2", "note": "on site 2 of O's 2 kinds (3 Zr at a mean 2.09 Å in the crystal) and site 2 of O's 2 kinds (3 Zr at a mean 2.09 Å in the crystal); a small coupling of Zr is rough; never the lowest charge", "HSE06": -30.3, "DD-PBE0": -30.5, "r²SCAN": -34.4, "PBEsol": -32.7}, {"member": "Nb_Zr, S = 1/2", "note": "on site 2 of O's 2 kinds (3 Zr at a mean 2.09 Å in the crystal); a small coupling of Zr is rough; the PAW file's error in its metal's a is large", "HSE06": -17.6, "DD-PBE0": -17.4, "r²SCAN": -22.0, "PBEsol": -16.0}, {"member": "Sc_Zr, S = 1/2", "note": "on site 2 of O's 2 kinds (3 Zr at a mean 2.09 Å in the crystal); a small coupling of Zr is rough; never the lowest charge", "HSE06": -291.0, "DD-PBE0": -282.0, "r²SCAN": -320.0, "PBEsol": -210.0}, {"member": "Ta_Zr, S = 1/2", "note": "on site 2 of O's 2 kinds (3 Zr at a mean 2.09 Å in the crystal); a small coupling of Zr is rough; the PAW file's error in its metal's a is large", "HSE06": -18.2, "DD-PBE0": -18.0, "r²SCAN": -22.4, "PBEsol": -15.4}, {"member": "Y_Zr, S = 1/2", "note": "on site 2 of O's 2 kinds (3 Zr at a mean 2.09 Å in the crystal); a small coupling of Zr is rough; never the lowest charge", "HSE06": -287.0, "DD-PBE0": -277.0, "r²SCAN": -310.0, "PBEsol": -198.0}], "agreement": {"margin": 1.0, "all methods": {"on_each_member's_sign": {"agree": 11, "disagree": 0}, "on_each_pair's_order": {"agree": 45, "disagree": 6, "too_close_to_tell": 4}}, "DD-PBE0 against HSE06": {"on_each_member's_sign": {"agree": 11, "disagree": 0}, "on_each_pair's_order": {"agree": 51, "disagree": 0, "too_close_to_tell": 4}, "mean_difference": 5.5, "mean_absolute_difference_as_percent_of_the_mean_size": 3.4, "mean_absolute_difference_in_changes_between_members_as_percent_of_their_mean_size": 3.9}, "r²SCAN against HSE06": {"on_each_member's_sign": {"agree": 11, "disagree": 0}, "on_each_pair's_order": {"agree": 49, "disagree": 3, "too_close_to_tell": 3}, "mean_difference": -13.5, "mean_absolute_difference_as_percent_of_the_mean_size": 8.3, "mean_absolute_difference_in_changes_between_members_as_percent_of_their_mean_size": 7.6}, "PBEsol against HSE06": {"on_each_member's_sign": {"agree": 11, "disagree": 0}, "on_each_pair's_order": {"agree": 45, "disagree": 6, "too_close_to_tell": 4}, "mean_difference": 45.6, "mean_absolute_difference_as_percent_of_the_mean_size": 28.5, "mean_absolute_difference_in_changes_between_members_as_percent_of_their_mean_size": 33.2}}}, {"quantity": "the principal hyperfine coupling of ⁹¹Zr, for the shell and along the axis where it's largest in HSE06, in MHz", "methods_and_checks": ["These are calculated by DFT in VASP, in HSE06, a dielectric-dependent PBE0, r²SCAN and PBEsol, all at HSE06's static structure, with no spin–orbit coupling. Even in the hybrids, a small isotropic part can be off by tens of per cent or more for that reason, as each record's tests on radicals show. Each cell has one k-point. For the same spin density a coupling goes as 1/S. Against measured couplings, HSE06's median error in size was 7% for nuclei other than transition-metal guests' own, which passed our check, and 39% for those, which missed it: d³ and d⁵ ions were too small, and the d⁷ and d⁸ ions of Co, Ni and Cu too large."], "members": [{"member": "Al_Zr, S = 1/2", "note": "on site 2 of O's 2 kinds (3 Zr at a mean 2.09 Å in the crystal); a small coupling of Zr is rough; never the lowest charge", "HSE06": 12.5, "DD-PBE0": 11.7, "r²SCAN": 11.4, "PBEsol": 8.76}, {"member": "F_O, S = 1/2", "note": "on site 2 of O's 2 kinds (3 Zr at a mean 2.09 Å in the crystal) and site 2 of O's 2 kinds (3 Zr at a mean 2.09 Å in the crystal); a small coupling of Zr is rough; the PAW file's error in its metal's a is large", "HSE06": 118.0, "DD-PBE0": 120.0, "r²SCAN": 97.0, "PBEsol": 72.7}, {"member": "F_i, S = 1/2", "note": "on site 2 of O's 2 kinds (3 Zr at a mean 2.09 Å in the crystal); a small coupling of Zr is rough; never the lowest charge", "HSE06": 9.18, "DD-PBE0": 8.15, "r²SCAN": 8.09, "PBEsol": 7.14}, {"member": "Ga_Zr, S = 1/2", "note": "on site 2 of O's 2 kinds (3 Zr at a mean 2.09 Å in the crystal); a small coupling of Zr is rough; never the lowest charge", "HSE06": 13.9, "DD-PBE0": 13.1, "r²SCAN": 13.3, "PBEsol": 10.7}, {"member": "H_i, S = 1/2", "note": "on site 2 of O's 2 kinds (3 Zr at a mean 2.09 Å in the crystal); a small coupling of Zr is rough; the PAW file's error in its metal's a is large; never the lowest charge", "HSE06": 109.0, "DD-PBE0": 113.0, "r²SCAN": 90.3, "PBEsol": 70.9}, {"member": "La_Zr, S = 1/2", "note": "on site 2 of O's 2 kinds (3 Zr at a mean 2.09 Å in the crystal); a small coupling of Zr is rough; never the lowest charge", "HSE06": -16.5, "DD-PBE0": -15.9, "r²SCAN": -15.7, "PBEsol": -12.4}, {"member": "N_O, S = 1/2", "note": "on site 2 of O's 2 kinds (3 Zr at a mean 2.09 Å in the crystal) and site 2 of O's 2 kinds (3 Zr at a mean 2.09 Å in the crystal); a small coupling of Zr is rough; never the lowest charge", "HSE06": 15.2, "DD-PBE0": 14.8, "r²SCAN": 16.4, "PBEsol": 12.6}, {"member": "Nb_Zr, S = 1/2", "note": "on site 2 of O's 2 kinds (3 Zr at a mean 2.09 Å in the crystal); a small coupling of Zr is rough; the PAW file's error in its metal's a is large", "HSE06": -12.9, "DD-PBE0": -13.0, "r²SCAN": -11.3, "PBEsol": -14.0}, {"member": "Sc_Zr, S = 1/2", "note": "on site 2 of O's 2 kinds (3 Zr at a mean 2.09 Å in the crystal); a small coupling of Zr is rough; never the lowest charge", "HSE06": -16.7, "DD-PBE0": -16.4, "r²SCAN": -16.6, "PBEsol": -14.2}, {"member": "Ta_Zr, S = 1/2", "note": "on site 2 of O's 2 kinds (3 Zr at a mean 2.09 Å in the crystal); a small coupling of Zr is rough; the PAW file's error in its metal's a is large", "HSE06": -14.3, "DD-PBE0": -13.5, "r²SCAN": -11.4, "PBEsol": -13.2}, {"member": "Y_Zr, S = 1/2", "note": "on site 2 of O's 2 kinds (3 Zr at a mean 2.09 Å in the crystal); a small coupling of Zr is rough; never the lowest charge", "HSE06": -16.7, "DD-PBE0": -16.1, "r²SCAN": -15.8, "PBEsol": -12.6}], "agreement": {"margin": 1.0, "all methods": {"on_each_member's_sign": {"agree": 11, "disagree": 0}, "on_each_pair's_order": {"agree": 45, "disagree": 2, "too_close_to_tell": 8}}, "DD-PBE0 against HSE06": {"on_each_member's_sign": {"agree": 11, "disagree": 0}, "on_each_pair's_order": {"agree": 51, "disagree": 0, "too_close_to_tell": 4}, "mean_difference": 0.47, "mean_absolute_difference_as_percent_of_the_mean_size": 3.2, "mean_absolute_difference_in_changes_between_members_as_percent_of_their_mean_size": 3.2}, "r²SCAN against HSE06": {"on_each_member's_sign": {"agree": 11, "disagree": 0}, "on_each_pair's_order": {"agree": 51, "disagree": 0, "too_close_to_tell": 4}, "mean_difference": -3.18, "mean_absolute_difference_as_percent_of_the_mean_size": 14.1, "mean_absolute_difference_in_changes_between_members_as_percent_of_their_mean_size": 15.7}, "PBEsol against HSE06": {"on_each_member's_sign": {"agree": 11, "disagree": 0}, "on_each_pair's_order": {"agree": 45, "disagree": 2, "too_close_to_tell": 8}, "mean_difference": -7.66, "mean_absolute_difference_as_percent_of_the_mean_size": 30.4, "mean_absolute_difference_in_changes_between_members_as_percent_of_their_mean_size": 32.9}}}]}